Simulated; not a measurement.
{"title": "Ge dissolved in Ta₄N₅", "series": ["Ge in conducting nitrides, between the sites", "Ge in conducting nitrides, on a metal's site", "Ge in conducting nitrides, on a non-metal's site", "Guests in Ta₄N₅, between the sites", "Guests in Ta₄N₅, on the N site", "Guests in Ta₄N₅, on the Ta site"], "method": "Plane-wave PAW DFT in our DFT code, in a neutral periodic cell of the ideal crystal, of fixed size, at 0 K, with no zero-point energy or spin–orbit coupling. The learned potential PET-MAD-S 1.6 proposed starting structures, and gives none of the values. r²SCAN relaxed them with quicker settings: a 2×2×2 k-mesh, a smearing of 0.2 eV, coarser grids, larger cores for a host's late metals, and plane waves that fade out around 390 eV. r²SCAN's energies are single points at those structures, on a 5×5×5 mesh (interpolated from a coarser one) with that cutoff at 510 eV and a search for lower electronic and magnetic states, and are extrapolated from a smearing of 0.1 eV to none. PBEsol, RPBE and optB86b-vdW gave single points on the coarse mesh, with spin only where r²SCAN has moments and with those structures stretched to each one's own lattice, and take r²SCAN's correction for the mesh. Tantalum has 13 valence electrons.", "definitions": "A solution energy is that of putting one guest atom in the crystal, and is positive where that costs energy. The guest comes from diamond-cubic Ge. A removed host atom goes to a reservoir at either of two limits. Each is where the host meets that pure element (body-centred cubic Ta; N₂ gas) or, if that comes first, where the other element's vacancies cost nothing. Each method has its own limits, which are named as in r²SCAN. These are outer bounds, which ignore antisites, the host's other compounds and any that the guest would form. A relaxation volume is by how much the defect would swell the crystal at a fixed shape (which the bulk modulus also assumes), from the cell's pressure. The strain energy is roughly what that swelling would take off the solution energy, and hasn't been taken off. A route's highest saddle includes the making of any vacancy, and so is its activation energy in equilibrium, along its easiest direction. Routes and sites that aren't listed aren't compared, and may be lower.", "known_errors": "These solution energies haven't been checked against measurements. Interstitials' barriers in compounds haven't been checked against measurements. In tests, a final mesh 1.6 times as dense moved 9 solution energies by 0.03 eV on average (0.9% of their size, and 0.06 eV at most). Cells of twice the size moved 15 solution energies by 0.05 eV on average (1.4% of their size, and 0.19 eV at most). VASP in our DFT code's place moved 9 solution energies by 0.01 eV on average (0.3% of their size, and 0.03 eV at most).", "doubts": ["Some of these results are doubtful; see the notes after them."], "host": {"name": "Ta₄N₅", "structure": "rock salt with ordered vacancies on a fifth of the metal sites", "space_group": "I4/m (87)", "r²SCAN lattice constants, Å": [6.864, 6.864, 4.267], "r²SCAN bulk modulus, GPa": 311, "supercell": "135 sites, at least 12.6 Å from their images", "formation energy, eV per atom": {"r²SCAN": -1.26, "PBEsol": -1.26, "RPBE": -0.89, "optB86b-vdW": -1.26}, "r²SCAN mean Bader charges, e": {"Ta": 2.19, "N": -1.75}, "r²SCAN chemical potentials, in eV from the pure elements'": {"Ta-rich": {"Ta": 0.0, "N": -2.27}, "N-rich (where Ta vacancies cost nothing)": {"Ta": -1.96, "N": -0.7}}}, "sites": {"on the Ta site": {"solution energy, eV": {"against pure Ta": {"r²SCAN": 4.64, "PBEsol": 4.58, "RPBE": 4.44, "optB86b-vdW": 4.61}, "Ta-rich": {"r²SCAN": 4.64, "PBEsol": 4.58, "RPBE": 4.44, "optB86b-vdW": 4.61}, "N-rich (where Ta vacancies cost nothing)": {"r²SCAN": 2.69, "PBEsol": 1.74, "RPBE": 2.67, "optB86b-vdW": 2.06}}, "agreement": "r²SCAN, PBEsol, RPBE and optB86b-vdW put its value against pure Ta from 4.44 to 4.64 eV, a spread of 4% of r²SCAN's value.", "in r²SCAN": {"guest's nearest atoms' distances, Å": {"N": [2.04, 2.05, 2.05, 2.06, 2.08, 2.08]}, "guest's Bader charge, e": 1.97, "guest's Bader volume, Å³": 7.6, "guest's moment, μB": 0.0, "relaxation volume, Å³": -0.3, "those distances in the perfect crystal, Å": {"N": [2.07, 2.14, 2.14, 2.17, 2.2, 2.21]}, "guest's distance from the site, Å": 0.1, "largest move of a host atom, Å": 0.14, "strain energy of the fixed cell, eV": 0.0, "atoms around the guest (x y z from it, Å)": "N 1.92 -0.69 0.00; N 0.04 -0.13 -2.05; N 0.04 -0.13 2.05; N 0.68 1.94 0.00; N -1.95 0.73 0.00; N -0.57 -2.00 0.00; Ta 2.62 1.42 0.00; Ta -1.16 2.78 0.00; Ta -2.02 0.54 -2.18; Ta -2.02 0.55 2.18; Ta -0.77 -2.13 2.16; Ta -0.76 -2.13 -2.16; Ta 2.20 -0.67 -2.18; Ta 2.21 -0.67 2.18; Ta 1.42 -2.87 0.01"}}, "on the N site": {"solution energy, eV": {"against pure N": {"r²SCAN": 5.67, "PBEsol": 5.42, "RPBE": 4.9, "optB86b-vdW": 5.44}, "Ta-rich": {"r²SCAN": 3.4, "PBEsol": 3.16, "RPBE": 3.29, "optB86b-vdW": 3.17}, "N-rich (where Ta vacancies cost nothing)": {"r²SCAN": 4.97, "PBEsol": 5.42, "RPBE": 4.7, "optB86b-vdW": 5.21}}, "agreement": "r²SCAN, PBEsol, RPBE and optB86b-vdW put its value against pure N from 4.90 to 5.67 eV, a spread of 14% of r²SCAN's value.", "in r²SCAN": {"guest's nearest atoms' distances, Å": {"Ta": [2.39, 2.39, 2.47, 2.51, 3.0], "N": [2.59, 2.65, 2.65, 2.67]}, "guest's Bader charge, e": -0.64, "guest's Bader volume, Å³": 15.7, "guest's moment, μB": 0.0, "relaxation volume, Å³": 9.6, "those distances in the perfect crystal, Å": {"Ta": [2.14, 2.14, 2.17, 2.2, 2.21]}, "guest's distance from the site, Å": 0.95, "largest move of a host atom, Å": 0.18, "strain energy of the fixed cell, eV": 0.06, "atoms around the guest (x y z from it, Å)": "Ta -0.82 0.36 2.22; Ta -0.82 0.36 -2.22; Ta -0.32 2.45 0.00; Ta -1.59 -1.95 0.00; N 1.90 1.76 0.00; N 1.23 -0.40 -2.31; N 1.23 -0.40 2.31; N 0.56 -2.61 0.00; Ta -2.83 0.99 0.00; N -1.61 -1.76 -2.14; N -1.61 -1.76 2.14; N -0.10 2.41 -2.16; N -0.10 2.41 2.16; Ta 0.48 -2.33 2.21; Ta 0.48 -2.33 -2.21; Ta 1.95 1.53 -2.22; Ta 1.95 1.53 2.22; N 3.29 -1.04 0.00", "each Wyckoff site's energy over the lowest, with the quicker settings, eV": [["2b", 0.59], ["8h", 0.0]]}}, "added, as an interstitial": {"solution energy, eV": {"r²SCAN": 5.03, "PBEsol": 4.3, "RPBE": 4.96, "optB86b-vdW": 4.52}, "agreement": "r²SCAN, PBEsol, RPBE and optB86b-vdW put it from 4.30 to 5.03 eV, a spread of 15% of r²SCAN's value.", "in r²SCAN": {"form": "The guest lies off the sites, 2.13 Å from the nearest.", "guest's nearest atoms' distances, Å": {"N": [2.04, 2.04, 2.04, 2.04, 2.04, 2.04]}, "guest's Bader charge, e": 1.92, "guest's Bader volume, Å³": 7.3, "guest's moment, μB": 0.0, "relaxation volume, Å³": 7.1, "atoms around the guest (x y z from it, Å)": "N 1.95 -0.60 0.00; N 0.60 1.95 0.00; N -0.60 -1.95 0.00; N -1.95 0.60 0.00; N 0.00 0.00 -2.04; N 0.00 0.00 2.04; Ta -0.78 -2.00 -2.23; Ta 2.00 -0.78 -2.23; Ta 2.00 -0.78 2.23; Ta 0.78 2.00 -2.23; Ta 0.78 2.00 2.23; Ta -0.78 -2.00 2.23; Ta -2.00 0.78 -2.23; Ta -2.00 0.78 2.23; Ta 2.78 1.55 0.00; Ta 1.55 -2.78 0.00; Ta -1.55 2.78 0.00; Ta -2.78 -1.55 0.00", "strain energy of the fixed cell, eV": 0.03}}}, "compared": {"Ta-rich": {"lowest of these sites": {"r²SCAN": "N site", "PBEsol": "N site", "RPBE": "N site", "optB86b-vdW": "N site"}, "each route's highest saddle over the guest on its lowest site, eV": {"as an interstitial": {"r²SCAN": 5.24, "PBEsol": 5.14, "RPBE": 4.93, "optB86b-vdW": 4.99}}}, "N-rich (where Ta vacancies cost nothing)": {"lowest of these sites": {"r²SCAN": "Ta site", "PBEsol": "Ta site", "RPBE": "Ta site", "optB86b-vdW": "Ta site"}, "each route's highest saddle over the guest on its lowest site, eV": {"as an interstitial": {"r²SCAN": 5.95, "PBEsol": 6.55, "RPBE": 5.54, "optB86b-vdW": 6.1}}}}, "notes_on_the_results": {"doubts": ["The route as an interstitial has doubts, which its own record lists."]}, "run_times": ["r²SCAN relaxation of the perfect supercell, in our DFT code (135 atoms): 188 s on 16 vCPUs (AMD EPYC).", "r²SCAN single points at the full cutoff, on the fine mesh with a search for lower electronic states, and on the coarse mesh, in our DFT code (135 atoms): 647 s on 16 vCPUs (AMD EPYC).", "single points in PBEsol, RPBE, optB86b-vdW, in our DFT code (135 atoms): 196 s on 8 vCPUs (AMD EPYC).", "relaxations of a reference crystal or molecule in each functional, in our DFT code, 8 runs (1 to 9 atoms): 5 to 170 s each on 8 vCPUs (AMD EPYC).", "a search for single sites' forms with the learned potential PET-MAD-S 1.6, which only proposes structures, 2 runs (135 atoms): 129 to 217 s each on 4 vCPUs (AMD EPYC).", "r²SCAN relaxations of one site, in our DFT code, 2 runs (135 atoms): 152 to 373 s each on 8 vCPUs (AMD EPYC).", "r²SCAN single points at the full cutoff, on the fine mesh with a search for lower electronic states, and on the coarse mesh, in our DFT code, 7 runs (135 to 136 atoms): 39 to 50 s each on one H100.", "single points in PBEsol, RPBE, optB86b-vdW, in our DFT code, 3 runs (135 to 136 atoms): 13 to 31 s each on one H100.", "a search for forms and paths with the learned potential PET-MAD-S 1.6, which only proposes structures, 2 runs (136 atoms): 3,359 to 5,012 s each on 8 vCPUs (Intel Xeon).", "a stretch of the search for the lowest path, which is many r²SCAN relaxations and elastic bands, in our DFT code, 3 runs (136 atoms): 254 to 539 s each on one H100.", "a search for forms and paths with the learned potential PET-OMat-S 1.0, which only proposes structures (136 atoms): 6,356 s on 8 vCPUs (AMD EPYC)."]}